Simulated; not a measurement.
{"formula": "Sr3Al2(SeO3)6", "space_group": "R-3c", "property": "orbital make-up of the electronic states", "method": {"name": "r²SCAN, with Löwdin's projections of the states", "program": "our DFT code", "known_error": "In our tests on 61 crystals, our DFT code and VASP agreed within 0.05 eV on a centre and 1 point on a share nine times in ten, but another choice of orbitals often changes a share by 10 to 60% of itself, and typically moves a centre by 0.1 eV, or by 0.3 for an early metal's d and 0.7 for a metal's p."}, "notes": ["Our DFT code projects the states on free atoms' orbitals, made orthogonal by Löwdin's method, and our own script averages over energy, so counts and shares are approximate.", "A shell's centre is the mean energy of the middle 80% of its filled states, over all its element's atoms, and its marks are the means around their 10% and 90% points. Its count includes its share of the bonds, so a formally empty shell has one too.", "What a shell has below the lowest energy that is counted, as in the 2s bands of N, O and F, is left out, so its count can be short.", "Energies are from the valence-band top, and states are counted down to −12 eV. A shell may have gaps between its marks, so its centre is a mean and needn't be a level. Weight in a distant band can pull a mark far out, and the centre too.", "The shares of the highest filled and the lowest empty state are means over any states that are degenerate with them. Those within 0.3 eV can differ, since a flatter band nearby can outweigh that state.", "The rest of the states lies in shells that aren't named, such as most elements' outer s, or in no orbital, as between the atoms. Most metals' empty p shells aren't projected on, so their neighbours' counts and shares take in part of that weight.", "The empty d shell of Sr is projected on for the shares, and not for the counts.", "The d shell of Sr is wide enough to take in part of the neighbours' states, so its weight in the filled states can be too high.", "These states are calculated without spin–orbit coupling, which would split Se 4p.", "The remaining notes are on the crystal's structure and ground state.", "The gap in r²SCAN is typically 20 to 30% too narrow, by our tests."], "values": {"filled_shells": {"Al 3p": {"electrons_per_atom": 0.7, "centre_eV": -4.85, "lower_mark_eV": -8.8, "upper_mark_eV": -1.9}, "Se 4p": {"electrons_per_atom": 2.1, "centre_eV": -4.83, "lower_mark_eV": -6.7, "upper_mark_eV": -1.3}, "O 2p": {"electrons_per_atom": 5.0, "centre_eV": -2.64, "lower_mark_eV": -6.2, "upper_mark_eV": -0.7}}, "shares_within_0.3_eV_of_the_valence_band_top_percent": {"O 2p": 79, "Se 4p": 10, "Sr 4d": 1, "the rest": 10}, "shares_within_0.3_eV_of_the_conduction_band_bottom_percent": {"Se 4p": 49, "O 2p": 24, "Sr 4d": 7, "Al 3p": 1, "the rest": 20}, "shares_of_the_highest_filled_state_percent": {"O 2p": 78, "Se 4p": 11, "Sr 4d": 1, "the rest": 9}, "shares_of_the_lowest_empty_state_percent": {"Se 4p": 48, "O 2p": 22, "Sr 4d": 10, "the rest": 19}}, "structure": {"cell": {"a": 8.732, "c": 38.166}, "sites": [["Sr", "18e", 0.4131, 0, 0.25], ["Al", "6a", 0, 0, 0.25], ["Al", "6b", 0, 0, 0], ["Se", "36f", 0.0039, 0.2825, 0.6948], ["O", "36f", 0.0239, 0.1833, 0.0308], ["O", "36f", 0.0578, 0.2357, 0.3865], ["O", "36f", 0.092, 0.2061, 0.2208]], "relaxed_in": "r²SCAN", "starting_structure": "a guess, made by putting other elements into another crystal's structure, and relaxing or resizing it with learned potentials"}, "ground_state": {"method": "r²SCAN", "program": "our DFT code", "energy_above_hull_meV_per_atom": 0, "magnetic_order": "none"}, "run_times": {"this_property": ["Our DFT code, r²SCAN single point with density of states, 2 runs (58 atoms, 4×4×4 k-mesh, 8×8×8 k-mesh for the density of states): 1.8 to 3.5 min each on 16 vCPUs.", "Of these, the runs added for the analysis of the shells (methods run: r²SCAN) used 55 vCPU-minutes.", "Of these, the runs added for the analysis of the band edges (methods run: r²SCAN) used 29 vCPU-minutes.", "A calculation may also rest on runs that weren't added for it."]}}